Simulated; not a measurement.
{"property": "local vibrational modes of a defect", "host": "α-Al₂O₃", "formula": "Al2O3", "defect": "C on a site of Al paired with Mg on a site of Al", "symbol": "C_Al–Mg_Al", "charge": "0", "space_group_of_the_host": "R-3c", "series": ["Local modes of C on a site of Al paired with another defect, in α-Al₂O₃", "Local modes of C_Al–Mg_Al in α-Al₂O₃, by charge", "Local modes of C_Al–Mg_Al(0) across hosts"], "method": "Every value is calculated by DFT, and not measured, in the plane-wave PAW program VASP 6.6.1, and is in the meta-GGA r²SCAN unless it's under another method's name. The cell has 80 sites, on the lattice of r²SCAN in our DFT code, with one mean-value k-point, a cutoff of 500 eV and the PAW files Al, C_GW_new, Mg and O_GW_new. Each run began with a rough one in PBEsol. The form and spin that it starts from were the lowest at this charge in HSE06, in a search of many sites, shapes and spins in our DFT code, on an earlier build, in which this charge is stable for some Fermi levels. That leaves out states whose carrier spreads into the host's bands. Such a search misses a lower form in about 4% of cases. r²SCAN relaxed that start, and moved the light atom (C#1) by ±0.02 Å along three axes. The other force constants began as the perfect supercell's in r²SCAN, with guessed springs for new bonds. Those that a local mode needs were then calculated, by further moves along it, until at least 95% of it lay along calculated moves. That analysis is by our own code. To compare methods, the screened hybrid HSE06 and the GGAs PBEsol and RPBE were each set to relax the defect in that cell, and to move it there along the highest of those modes, up to three (only the highest of a degenerate set), allowing for a small change in their shape. All keep that one lattice. Each method's own would change its values. There is no dispersion term, spin–orbit coupling, temperature or zero-point expansion of the lattice.", "lab_check": "For modes of heavier atoms, r²SCAN passed a check against 45 measured lines in semiconductors, with none in an oxide. It found no mode for one. Its harmonic values of the rest were 2.0% off on average and 9% at worst, and its changes between defects in one host were 8% off, with the right sign in 269 of the 270 that were over 3%. HSE06 was about 2% off, and PBEsol and RPBE 3 to 4% too low. Over both H and heavier atoms, 45 isotope shifts were 4.6% off. Most of the measured lines were read in abstracts, reviews and tables, and no mode in a gap of the host's bands was among them.", "known_error": "In 95 defects in oxides, nitrides and other crystals with wide gaps, a cell of about twice this size changed local modes by 0.5% on average and 2.6% at most, but for one that relaxed otherwise. A 2×2×2 k-mesh changed those of about 120 defects by 0.2% on average and 3% at most. Harder PAW files at 950 eV changed 115 defects' modes by 0.5% on average and 7% at most. Moving every atom changed three defects' by at most 0.2%. A mode near a band's edge can count as local in one cell and not in another, and one can be missed if it's weakly localised, above all in a gap, or if it lies mostly on a displaced neighbour. Under 1,000 cm⁻¹ HSE06's values, which come from its forces, are now and then rough. ", "definitions": "A local mode here lies outside the perfect crystal's phonon bands (over 1% above their top, or in a gap and 2.5% clear of them), and has at least 30% of its kinetic energy on the light atoms and their neighbours. The defect's other atoms may have modes of their own, which are given apart, and only where they were calculated and lie over 2% above the bands. The point group is that of the atoms within about 3 Å of the defect, to 0.05 Å. Modes that it makes degenerate are given as one, at their mean, since the cell's shape and its k-points can split them, and can lower the point group too. Wavenumbers are harmonic unless they're called anharmonic, and are for each element's commonest isotope. Whether a mode shows in infrared absorption or Raman scattering isn't calculated. A light atom's force constants and own wavenumbers are with every other atom held, along its three principal axes, and aren't lines of a spectrum. Its quartiles are those of the wavenumbers among which its kinetic energy along that axis is shared once all atoms move. Inside the host's bands these are rough, since they rest mostly on the perfect crystal's force constants, and are no sharp lines. A small v is a vacancy.", "structure_in_r²SCAN": {"shape": "One C lies 0.82 Å from a 6-fold site of Al, with 3 O at 1.27 to 1.32 Å. One Mg lies on a 6-fold site of Al, with 6 O at 1.94 to 2.08 Å. Those two atoms are 2.93 Å apart.", "point_group": "C1", "atoms_Å": {"C#1": "0.000 0.000 0.000", "O#2": "-0.605 1.121 -0.017", "O#3": "-0.669 -1.111 0.044", "O#4": "1.314 -0.026 0.050", "Mg#5": "-2.454 1.380 0.807"}, "largest_force_left_eV/Å": 0.002}, "electrons_in_r²SCAN": {"net_spin_μB": 0, "least_gap_within_one_spin_at_the_k_point_eV": 4.42, "energies_of_other_net_spins_above_it_unrelaxed_eV": {"2 μB": 4.92}}, "top_of_the_host's_phonon_bands_in_r²SCAN": "877 cm⁻¹, from the force constants of a perfect cell of 190 sites. Those lack the long-range field of the longest longitudinal optical waves, which may lie higher, or in a gap. Without that field a gap among the optical bands can also close, and a mode in it then isn't listed.", "local_modes": [{"r²SCAN_wavenumber_cm⁻¹": 1475, "degeneracy": 1, "lies": "68% above the host's phonon bands", "motion": "It mainly stretches O#2–C#1.", "shares_of_its_kinetic_energy": {"C#1": 0.74, "O#2": 0.19, "O#3": 0.04}, "moves_for_a_longest_of_1": {"C#1": "0.32 -0.95 0.04", "O#2": "-0.22 0.39 -0.01", "O#3": "0.04 0.19 -0.01", "O#4": "-0.07 0.07 0.00"}, "changes_of_bonds_with_those_moves": {"C#1–O#2": 1.43, "C#1–O#3": -0.83, "C#1–O#4": -0.42}, "direction_of_C#1's_move": "88° from the c axis", "isotopes_in_r²SCAN": [{"change": "¹³C in place of ¹²C at C#1", "wavenumber_cm⁻¹": 1432, "shift_cm⁻¹": -42.5}, {"change": "¹⁸O in place of ¹⁶O at O#2", "wavenumber_cm⁻¹": 1460, "shift_cm⁻¹": -15.1}], "by_method_cm⁻¹": {"r²SCAN": 1475, "HSE06": 1515, "PBEsol": 1464, "RPBE": 1452}, "methods'_range_as_%_of_their_mean": 4.3}, {"r²SCAN_wavenumber_cm⁻¹": 1358, "degeneracy": 1, "lies": "55% above the host's phonon bands", "shares_of_its_kinetic_energy": {"C#1": 0.74, "O#3": 0.11, "O#4": 0.09, "O#2": 0.02}, "moves_for_a_longest_of_1": {"C#1": "-0.94 -0.34 -0.01", "O#2": "0.13 -0.06 0.00", "O#3": "0.21 0.26 0.00", "O#4": "0.30 0.04 0.01"}, "changes_of_bonds_with_those_moves": {"C#1–O#2": -0.26, "C#1–O#3": -1.11, "C#1–O#4": 1.24}, "direction_of_C#1's_move": "90° from the c axis", "isotopes_in_r²SCAN": [{"change": "¹³C in place of ¹²C at C#1", "wavenumber_cm⁻¹": 1319, "shift_cm⁻¹": -39.3}], "by_method_cm⁻¹": {"r²SCAN": 1358, "HSE06": 1405, "PBEsol": 1351, "RPBE": 1336}, "methods'_range_as_%_of_their_mean": 5.0}, {"r²SCAN_wavenumber_cm⁻¹": 1051, "degeneracy": 1, "lies": "20% above the host's phonon bands", "motion": "It's mostly a motion of other atoms, with under a tenth of its kinetic energy on C#1.", "shares_of_its_kinetic_energy": {"O#4": 0.35, "O#3": 0.32, "O#2": 0.3}, "moves_for_a_longest_of_1": {"C#1": "-0.20 0.13 -0.05", "O#2": "-0.44 0.81 0.02", "O#3": "-0.40 -0.86 0.06", "O#4": "1.00 -0.06 0.05", "Mg#5": "0.05 -0.01 -0.02"}, "changes_of_bonds_with_those_moves": {"C#1–O#2": 0.72, "C#1–O#3": 0.96, "C#1–O#4": 1.2}, "by_method_cm⁻¹": {"r²SCAN": 1051, "HSE06": 1082, "PBEsol": 1037, "RPBE": 1032}, "methods'_range_as_%_of_their_mean": 4.8}], "light_atoms_in_r²SCAN": [{"atom": "C#1", "neighbours_Å": {"O#2": 1.274, "O#3": 1.298, "O#4": 1.315}, "principal_axes": [{"axis": "0.29 -0.96 0.04", "force_constant_eV/Å²": 73.5, "own_wavenumber_cm⁻¹": 1290, "quartiles_cm⁻¹": [860, 1470, 1470]}, {"axis": "-0.96 -0.29 -0.01", "force_constant_eV/Å²": 62.9, "own_wavenumber_cm⁻¹": 1194, "quartiles_cm⁻¹": [860, 1360, 1360]}, {"axis": "-0.02 0.03 1.00", "force_constant_eV/Å²": 22.9, "own_wavenumber_cm⁻¹": 721, "quartiles_cm⁻¹": [600, 810, 830]}]}], "bonds_by_method_Å": {"mean from C#1 to O#2, O#3 and O#4": {"r²SCAN": 1.296, "HSE06": 1.289, "PBEsol": 1.3, "RPBE": 1.303}}, "host_crystal": {"primitive_cell_Å": ["-4.7596 0.0000 0.0000", "2.3798 -4.1219 0.0000", "-2.3798 1.3740 4.3321"], "supercell_matrices": {"80 sites": [[-2, -2, 0], [-2, 0, 0], [0, 0, -2]]}}, "run_times": ["r²SCAN relaxation, force constants and local modes, in VASP, in the small cell (80 atoms): 1,007 s on 16 vCPUs (AMD EPYC).", "HSE06 relaxation and displacements, in VASP, in the small cell (80 atoms): 1,534 s on 16 vCPUs (AMD EPYC).", "PBEsol relaxation and displacements, in VASP, in the small cell (80 atoms): 307 s on 16 vCPUs (AMD EPYC).", "RPBE relaxation and displacements, in VASP, in the small cell (80 atoms): 434 s on 16 vCPUs (AMD EPYC).", "r²SCAN single point at another spin, in VASP, in the small cell (80 atoms): 296 s on 16 vCPUs (AMD EPYC)."]}